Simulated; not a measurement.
{"formula": "Nb5O9", "space_group": "P-1", "property": "orbital make-up of the electronic states", "method": {"name": "r²SCAN, with Löwdin's projections of the states", "program": "our DFT code", "known_error": "In our tests on 61 crystals, our DFT code and VASP agreed within 0.05 eV on a centre and 1 point on a share nine times in ten, but another choice of orbitals often changes a share by 10 to 60% of itself, and typically moves a centre by 0.1 eV, or by 0.3 for an early metal's d and 0.7 for a metal's p."}, "notes": ["Our DFT code projects the states on free atoms' orbitals, made orthogonal by Löwdin's method, and our own script averages over energy, so counts and shares are approximate.", "A shell's centre is the mean energy of the middle 80% of its filled states, over all its element's atoms, and its marks are the means around their 10% and 90% points. Its count includes its share of the bonds, so a formally empty shell has one too.", "What a shell has below the lowest energy that is counted, as in the 2s bands of N, O and F, is left out, so its count can be short.", "Energies are from the Fermi level, and states are counted down to −12 eV. A shell may have gaps between its marks, so its centre is a mean and needn't be a level. Weight in a distant band can pull a mark far out, and the centre too.", "Densities of states are of both spins, and are converged to about 5%, except beside narrow peaks and in dips. Those at the Fermi level are averaged over about 0.1 eV, so beside a steep edge they take in its tail.", "The rest of the states lies in shells that aren't named, such as most elements' outer s, or in no orbital, as between the atoms. Most metals' empty p shells aren't projected on, so their neighbours' counts and shares take in part of that weight.", "The remaining notes are on the crystal's structure and ground state.", "Without a U, r²SCAN can turn an insulating oxide or halide with moments into a metal.", "r²SCAN can give a metal moments that are too large, or that the real one lacks, and can choose the wrong order."], "structure": {"cell": {"a": 5.789, "b": 7.603, "c": 8.778, "alpha": 69.17, "beta": 76.22, "gamma": 67.78}, "sites": [["Nb", "1a", 0, 0, 0], ["Nb", "1c", 0, 0.5, 0], ["Nb", "2i", 0.2537, 0.1759, 0.568], ["Nb", "2i", 0.3314, 0.6577, 0.5575], ["Nb", "2i", 0.3405, 0.1833, 0.1892], ["Nb", "2i", 0.3634, 0.644, 0.2428], ["O", "2i", 0.0324, 0.1706, 0.7653], ["O", "2i", 0.072, 0.1882, 0.4071], ["O", "2i", 0.0853, 0.1879, 0.0757], ["O", "2i", 0.2558, 0.4502, 0.4736], ["O", "2i", 0.2626, 0.4722, 0.1477], ["O", "2i", 0.2607, 0.486, 0.8024], ["O", "2i", 0.3765, 0.8449, 0.9807], ["O", "2i", 0.4326, 0.8657, 0.312], ["O", "2i", 0.426, 0.8694, 0.6301]], "relaxed_in": "r²SCAN", "starting_structure": "a guess, made by putting other elements into another crystal's structure, and relaxing or resizing it with learned potentials"}, "values": {"filled_shells": {"Nb 4d": {"electrons_per_atom": 3.0, "centre_eV": -4.82, "lower_mark_eV": -8.3, "upper_mark_eV": -0.5}, "O 2p": {"electrons_per_atom": 4.9, "centre_eV": -6.16, "lower_mark_eV": -8.2, "upper_mark_eV": -4.5}}, "states_at_the_fermi_level_per_eV_per_atom": 0.18, "mean_states_per_eV_per_atom_in_ranges_from_the_fermi_level": {"−1.5 to 0 eV": 0.22, "−0.3 to 0 eV": 0.21, "0 to 0.3 eV": 0.29, "0 to 1.5 eV": 0.58}, "shares_at_the_fermi_level_percent": {"Nb 4d": 83, "O 2p": 13, "the rest": 3}, "states_at_the_fermi_level_per_eV_per_atom_of_its_element": {"Nb 4d": 0.42, "O 2p": 0.038}}, "ground_state": {"method": "r²SCAN", "program": "our DFT code", "energy_above_hull_meV_per_atom": 78, "magnetic_order": "ferromagnetic"}, "notes_on_the_results": {"notes": ["Within 1.5 eV of the Fermi level the density of states, per eV and atom and averaged over about 0.1 eV, is highest (0.77) at +0.75 eV. Within 1.5 eV of the Fermi level it is lowest (0.010) at −0.90 eV.", "The remaining notes are on the crystal's structure and ground state.", "Another structure of this formula, one built by analogy with a form of V₅O₉, in space group P1, lies 9 meV per atom below the crystal."]}, "run_times": {"this_property": ["Our DFT code, r²SCAN single point with density of states (28 atoms, 210 k-points, 1,040-point k-mesh for the density of states, spin-polarised): 6.8 min on 16 vCPUs (AMD EPYC)."]}}